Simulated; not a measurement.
{"film": "amorphous InGaZnO₄ of low density (5.24 g/cm³)", "defect": "an added O₂ molecule", "series": "O₂ molecules in amorphous InGaZnO₄ of low density (5.24 g/cm³), from site to site", "method": "Plane-wave PAW DFT in our DFT code, at the one k-point (¼, ¼, ¼) and at the film's own fixed lattice. r²SCAN found the structures, with the middle of a smooth cutoff at 330 eV in the searches and then at 540 eV. HSE06, DD-PBE0 and HISS are single points at those structures, at 510 eV. DD-PBE0 has 1/ε∞ = 0.307 of exact exchange, by the film's calculated ε∞, and HISS is a double range-separated hybrid. An even number of electrons was relaxed without spin, and then tested for a lower magnetic state in r²SCAN, but not in the hybrids. \"HSE06, relaxed\" is no single point, but has each structure converged again in HSE06. At each charge DFT relaxed starting structures about the site. Where a first round of those gave a form of the wanted sort, with an even number of electrons, a learned potential proposed more. The lowest form of that sort was taken, which needn't be the lowest in the cell. Where hops were searched, it then settled, step by step, into any lower minimum that it reaches with its charge kept, either over less than 0.2 eV or, if that minimum is no hop away, by a way no higher than its lowest hop. The film wasn't annealed about it. The two added O stay bonded: as a molecule at 0, a superoxide at −1 and a peroxide at −2. Unlike other even forms, the molecule was relaxed with spin, as a triplet, and has to keep at least 1.4 of its spin of 2 on its own atoms. Two separate added O may lie lower, and so may the charge −4, as two oxide ions. The first starts lay within about 3.5 Å of the chosen O, and were followed wherever they relaxed to. No dispersion correction was added, which would lower a molecule's energy in the film. Its turning and rattling are treated as harmonic vibrations, which is crude in a wide void. A hop moves the defect by over 1.5 Å, or changes which anions are bonded to each other. It keeps its charge all the way, and in r²SCAN has a barrier back of at least 0.15 eV. Ways on which the charge leaves for a band weren't aimed at, and don't count. A hop may only cross the void that it's in, and leaving that can take several times as much, so the lowest doesn't show how mobile it is. It starts beside its cell's widest void, so the barriers to leaving that are probably higher than those between narrower places. Only the triplet's moves to other voids were aimed at, and at most sites only to those in which the molecule has at least 1.6 of its spin. That shuts out narrow voids, and any where it shares its spin with the film's O. A way counts if it keeps 1.4 at every minimum, though it may have less at a saddle. Splitting, or bonding to the film's O as a singlet, may be easier. A hop's barrier is r²SCAN's highest saddle over the start, with no zero-point energy or correction for images. Where it has several, those within 0.1 eV of that one were tested too, and some lower ones, as where its prefactor is large. Its rate adds the waiting time over any of them that lengthens the wait by a quarter or more in some method. An untested one may still be the slowest. A rate is along that one way, and counts no time in any minimum but the start. A hop's end may fall further. A single hop may be undone, so these aren't the activation energies of diffusion. Climbing-image nudged elastic bands (NEBs) ran towards the likeliest neighbouring minima. A saddle was sought at each hump, and any that converged was relaxed down both sides, until saddles, or NEBs with no hump, joined the two ends, or a few rounds had run. The lowest hops found are given, with each sort of end in turn. Rates are from harmonic transition-state theory with quantum modes and no thermal expansion, times Skodje and Truhlar's tunnelling factor for a parabolic barrier. A prefactor is one saddle's rate divided by exp(−barrier/kT), so it includes the zero-point energy, which the barrier leaves out. Every method's rate has r²SCAN's prefactor, in which any other mode within 15 cm⁻¹ of zero counts as 15. The modes are the whole cell's, at the lower cutoff. Structures and charges are r²SCAN's. A way that was still unjoined after a few rounds of NEBs was dropped, unless those put it under every joined hop, in which case more were run. In, Ga and Zn count as bonded to O, F or N within 2.65, 2.35 and 2.5 Å, and to Cl within 0.35 more. Two anions are bonded within 2.1 Å, or 2.3 with Cl. A metal's count of O leaves out an added O₂. Its bond to O is broken or made if it passes that length by 0.15 Å on both sides.", "film's_making": "The film is modelled by 8 cubic, periodic and stoichiometric cells of 168 atoms, with no surface and no hydrogen of their own. A learned potential cooled each from a melt, at 10 K/ps from 1,900 to 700 K, in a swollen box that it then released, which left it less dense, with wider voids. r²SCAN relaxed the cells to zero pressure, though a cube keeps a shear stress of about 1 GPa, and aged them: it put a vacancy (neutral, and +2) or a proton at each O, or a hydride beside each metal atom, relaxed, undid that and relaxed again, and kept any form that was over 0.04 eV lower with no O–O or metal–metal bond. A wider search can still find lower ones. A sputtered or ALD film isn't made so, and its structure may differ.", "known_errors": "At 14 sites of seven such defects in two compositions, r²SCAN's search was repeated with about twice the starts and paths. Two, of F and Cl in an O's place, found lower starts and hadn't ended. Of the others' 14 lowest barriers, eight stayed within 0.05 eV, and six fell, by 3 to 23%, so a lower hop is often missed. Converged again in cells four times as large, in r²SCAN at the lower cutoff, 13 barriers moved by 0.06 eV (root mean square; 4% of their mean), and one of them by about 20%. Another, which moves 26 atoms, didn't converge there. At the same structures, 94 r²SCAN barriers, none of them O₂'s, differed in VASP by 0.05 eV (root mean square; 4% of their mean), and the oxide ion's by 9%. Against the RPA at the same structures, 131 barriers of F, Cl, N₂ and the oxide ion differed by 8% in r²SCAN, 4% in HSE06, 5% in DD-PBE0 and 14% in HISS (root mean squares, over their mean of 1.3 eV). These defects' prefactors weren't tested, and nor was the harmonic approximation.", "lab_check": "We know of no measured barrier or rate that is surely this defect's, so these values are unchecked.", "cell": {"atoms": "In24 Ga24 Zn24 O96", "side_Å": 13.5, "film's_density_g/cm³": 5.24}, "site": "cell 4, site 130, an O that was chosen beside its cell's widest void", "charges": [{"charge": "0", "start": {"it_is": "a triplet O₂ molecule", "bonds": ["O–O at 1.208 Å"], "its_anions": [{"atom": "O", "its_metals_(and_how_many_O_each_has)": "none", "Bader_charge_e": 0.0, "spin": 0.98}, {"atom": "O", "its_metals_(and_how_many_O_each_has)": "none", "Bader_charge_e": -0.04, "spin": 0.94}]}, "other_charges'_lowest_forms,_with_electrons_at_the_conduction_edge": {"−1": {"away_Å": 0.7, "over_this_start,_with_that_move_but_no_barrier_eV": {"r²SCAN": -0.39, "HSE06": -0.6, "DD-PBE0": -1.05, "HISS": -0.89, "HSE06, relaxed": -0.63}}, "−2": {"away_Å": 0.6, "over_this_start,_with_that_move_but_no_barrier_eV": {"r²SCAN": -0.58, "HSE06": -0.83, "DD-PBE0": -1.72, "HISS": -1.35, "HSE06, relaxed": -0.9}}}, "search": "12 relaxations at neighbouring places, 3 NEBs and 3 saddles, some of which may be the same", "hops": [{"hop": "O₂ moves to another place", "its_move_Å": 7.01, "saddles_on_the_way": 2, "film's_change": {"furthest_move": "O by 7.49 Å", "move_over_0.5_Å": "3 O", "bonds_broken": "1 Zn–O", "bonds_made": "1 Zn–O"}, "saddle": {"its_unstable_mode_moves_most": "O", "bonds": ["O–O at 1.218 Å"], "its_anions": [{"atom": "O", "its_metals_(and_how_many_O_each_has)": "none", "Bader_charge_e": -0.07, "spin": 0.9}, {"atom": "O", "its_metals_(and_how_many_O_each_has)": "In at 2.59 Å (5 O)", "Bader_charge_e": -0.07, "spin": 0.89}], "atoms_within_3.5_Å_of_the_moving_O_xyz": "O 0.00 0.00 0.00; O 0.94 -0.46 0.62; O 1.22 -1.34 -1.86; O -0.50 -2.54 0.27; O -0.45 2.61 0.28; In 1.39 2.07 0.97; Zn -2.22 -1.52 -0.11; Zn -0.36 -0.46 -2.69; O -0.04 0.72 2.68; O -2.51 -0.04 1.21; O 2.49 1.38 -0.83; O -1.88 -1.28 -2.00; Zn -2.16 2.05 0.97; Ga 2.78 -0.38 -1.42; Ga -1.45 -0.34 2.80; Ga 0.47 -2.94 -1.22", "imaginary_wavenumber_cm⁻¹": 89}, "end": {"it_is": "a triplet O₂ molecule", "bonds": ["O–O at 1.214 Å"], "its_anions": [{"atom": "O", "its_metals_(and_how_many_O_each_has)": "Zn at 2.24 Å (3 O)", "Bader_charge_e": -0.09, "spin": 0.88}, {"atom": "O", "its_metals_(and_how_many_O_each_has)": "none", "Bader_charge_e": -0.05, "spin": 0.9}]}, "end_over_the_start_eV": {"r²SCAN": 0.82, "HSE06": 0.98, "DD-PBE0": 0.93, "HISS": 0.84, "HSE06, relaxed": 0.96}, "barrier_eV": {"r²SCAN": 1.43, "HSE06": 1.66, "DD-PBE0": 1.62, "HISS": 1.6, "HSE06, relaxed": 1.65}, "barrier's_range_across_methods": {"eV": 0.23, "percent_of_their_mean": 14}, "zero-point_change_eV": 0.05, "rates": {"100 °C": {"prefactor_THz": 0.0056, "log10_of_the_rate_per_second": {"r²SCAN": -9.6, "HSE06": -12.7, "DD-PBE0": -12.2, "HISS": -11.9, "HSE06, relaxed": -12.6}, "range_in_decades": 3.1}, "250 °C": {"prefactor_THz": 0.0061, "log10_of_the_rate_per_second": {"r²SCAN": -4.0, "HSE06": -6.2, "DD-PBE0": -5.8, "HISS": -5.7, "HSE06, relaxed": -6.1}, "range_in_decades": 2.2}, "400 °C": {"prefactor_THz": 0.0063, "log10_of_the_rate_per_second": {"r²SCAN": -0.9, "HSE06": -2.6, "DD-PBE0": -2.3, "HISS": -2.2, "HSE06, relaxed": -2.6}, "range_in_decades": 1.7}}}], "notes": ["In r²SCAN, HSE06, DD-PBE0, HISS and relaxed HSE06, another charge's lowest form lies under the top of every hop that was found, so it may sooner change its charge in a film that has free electrons. Doing so in place may take more."]}], "note_on_the_runs": "A run of rough relaxations has up to four, with the time of all and the steps of the longest.", "run_times": ["rough r²SCAN relaxations of a search, in our DFT code, 3 runs (170 atoms): 1,574 to 2,907 s each on 8 vCPUs (AMD EPYC, Intel Xeon).", "rough r²SCAN bands, with their saddles and descents, in our DFT code, 3 runs (170 atoms): 2,310 to 5,178 s each on 8 vCPUs (AMD EPYC, Intel Xeon).", "r²SCAN saddle search and single point, in our DFT code (170 atoms): 640 s on 16 vCPUs (AMD EPYC).", "single points in HSE06, DD-PBE0, HISS, with the search for lower states, in our DFT code, 2 runs (170 atoms): 239 to 347 s each on one H100.", "HSE06 saddle search and single point, in our DFT code (170 atoms): 96 s on one H100.", "r²SCAN relaxation and single point, in our DFT code (170 atoms): 1,345 s on 16 vCPUs (Intel Xeon).", "HSE06 relaxation and single point, in our DFT code (170 atoms): 69 s on one H100.", "the whole cell's rough r²SCAN force constants, by finite differences, in our DFT code, 2 runs (170 atoms): 333 to 341 s each on one H100."]}